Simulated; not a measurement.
{"formula": "CeNiP2", "space_group": "I-4m2", "property": "Bader charges", "method": {"name": "r²SCAN, with Bader's analysis of the density", "program": "our DFT code", "known_error": "In our tests on over 100 crystals, our DFT code's and VASP's mean charges of an element differed by 0.01 e in the median, and by about 0.3 e at most, in perchlorates, where our DFT code's match a calculation with all the electrons."}, "notes": ["A Bader charge is not an oxidation state: in a salt it's usually smaller, and in an alloy it also counts how the atoms share the space.", "Our own script averages the atoms' charges, and gives any maximum of the density on a bond between two like atoms of a non-metal or metalloid to those atoms.", "Electrons between the atoms, as in an electride, count as an atom's unless the density has a maximum there.", "The remaining notes are on the crystal's structure and ground state.", "r²SCAN leaves the 4f electron of trivalent Ce at the Fermi level, which can make an insulator a metal. A partly filled 4f shell has several states in r²SCAN, and a calculation can end in one that is up to 0.1 eV per atom above the lowest."], "caution": "The crystal's structure or ground state is in some doubt; see the notes after the results.", "values": {"mean_charges_e": {"Ce": 1.59, "Ni": -0.12, "P": -0.73}, "mean_basin_volumes_Å3": {"Ce": 18.3, "Ni": 12.1, "P": 19.0}}, "structure": {"cell": {"a": 3.918, "c": 8.917}, "sites": [["Ce", "2a", 0, 0, 0], ["Ni", "2c", 0, 0.5, 0.25], ["P", "4e", 0, 0, 0.3736]], "relaxed_in": "r²SCAN", "starting_structure": "a guess, made by putting other elements into another crystal's structure, and relaxing or resizing it with learned potentials"}, "ground_state": {"method": "r²SCAN", "program": "our DFT code", "energy_above_hull_meV_per_atom": 0, "magnetic_order": "none"}, "notes_on_the_results": {"notes": ["The remaining notes are on the crystal's structure and ground state.", "Learned potentials relaxed some other structures of this formula and put them higher, and DFT didn't calculate them, so one may still be lower."]}, "run_times": {"this_property": ["Our DFT code, r²SCAN single point with Bader charges (4 atoms, 3,200 k-points): 93 s on 4 vCPUs (Intel Xeon)."]}}